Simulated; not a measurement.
{"series": "Core-level shifts of the host's atoms around a guest on a site of B in zinc-blende BAs", "what_changes": "the guest and the charge, and with them at times the shape or the kind of site", "about": "These values are gathered from the members' own records, and the series may have further members that aren't given here. A pair of members is compared in the methods that have both. The methods disagree on it if two put it in opposite orders, each by more than any stated margin, and it's otherwise too close to tell if one is within that margin. Signs are counted likewise. A percentage is null where the mean size is within the margin. Agreement between methods doesn't show that they're right.", "quantities": [{"quantity": "the As 3d shift of any As that is bonded to H, or else of the defect's own As, or else of the one whose bonds it changes most, or if our count of bonds finds none, of the one within 5.5 Å that has the largest initial-state shift, against its own site in the perfect crystal (or, if it's on none, the mean of the sites), in eV", "methods_and_checks": ["Each is a ΔSCF shift in VASP, with a whole core hole, on r²SCAN's structure in a cell of 216 sites, and is positive for a higher binding energy. A small v is a vacancy. This method missed its lab check: r²SCAN's shifts of hosts' atoms were a mean 56% off those measured for the same bonds at surfaces, at interfaces and in films, mostly too large at charged defects and too small at neutral ones, and its shifts of guests were 89% off. That of Si–H in silicon had the wrong sign, and no metal's line was checked. This PAW file for As freezes the shallow 3d shell that holds the hole, which can put its shifts off, above all beside O or F. With one k-point, atoms that should be alike beside a deep defect in silicon can differ in their places and shifts, and the most shifted of them is the one given. This host has shown the same error."], "members": [{"member": "Be_B(-1)", "note": "The As is on or near a site of its own, 2.1 Å from the nearest part of the defect, and has 3 B at 2.06 Å and 1 Be at 2.13 Å.", "r²SCAN": -1.04, "HSE06": -1.05, "PBEsol": -0.99}, {"member": "Bi_B(+2)", "note": "The As is on or near a site of its own, 2.5 Å from the nearest part of the defect, and has 3 B at 2.05 Å and 1 Bi at 2.51 Å. With the hole the lowest empty level lies only 0.15 eV in PBEsol above the highest filled one, at this k-point, and the far atoms feel only part of the charge that they do of a hole in the perfect crystal (73% in PBEsol). So some charge may have fallen towards that hole, or another final state may lie close by, and this shift is less sure.", "r²SCAN": 1.17, "HSE06": 1.22, "PBEsol": 1.12}, {"member": "Bi_B(0)", "note": "The As is on or near a site of its own, 2.6 Å from the nearest part of the defect, and has 3 B at 2.02 to 2.04 Å and 1 Bi at 2.59 Å.", "r²SCAN": -0.59, "HSE06": -0.63, "PBEsol": -0.5}, {"member": "Cu_B(-2)", "note": "The As is on or near a site of its own, 2.2 Å from the nearest part of the defect, and has 3 B at 2.05 Å and 1 Cu at 2.21 Å.", "r²SCAN": -1.84, "HSE06": -1.88, "PBEsol": -1.75}, {"member": "Ge_B(+1)", "note": "The As is on or near a site of its own, 2.3 Å from the nearest part of the defect, and has 3 B at 2.05 Å and 1 Ge at 2.32 Å.", "r²SCAN": 0.6, "HSE06": 0.61, "PBEsol": 0.58}, {"member": "Sb_B(+2)", "note": "The As is on or near a site of its own, 2.5 Å from the nearest part of the defect, and has 3 B at 2.05 Å and 1 Sb at 2.46 Å.", "r²SCAN": 1.28, "HSE06": 1.32, "PBEsol": 1.22}, {"member": "Sb_B(0)", "note": "The As is on or near a site of its own, 2.7 Å from the nearest part of the defect, and has 3 B at 2.04 Å, 1 Sb at 2.66 Å and 3 As at 2.83 Å.", "r²SCAN": -1.05, "HSE06": -1.15, "PBEsol": -0.91}, {"member": "Sc_B(0)", "note": "The As is on or near a site of its own, 1.9 Å from the nearest part of the defect, and has 3 B at 2.10 Å and 1 Sc at 2.91 Å.", "r²SCAN": -0.9, "HSE06": -0.9, "PBEsol": -0.83}, {"member": "Si_B(+1)", "note": "The As is on or near a site of its own, 2.3 Å from the nearest part of the defect, and has 3 B at 2.06 Å and 1 Si at 2.28 Å.", "r²SCAN": 0.6, "HSE06": 0.62, "PBEsol": 0.58}, {"member": "Sn_B(+1)", "note": "The As is on or near a site of its own, 2.4 Å from the nearest part of the defect, and has 3 B at 2.05 Å and 1 Sn at 2.43 Å.", "r²SCAN": 0.45, "HSE06": 0.47, "PBEsol": 0.45}, {"member": "Ti_B(+1)", "note": "The As is on or near a site of its own, 2.3 Å from the nearest part of the defect, and has 3 B at 2.03 to 2.11 Å and 1 Ti at 2.33 Å. Another As shifts the other way, by +0.56 eV in r²SCAN.", "r²SCAN": -0.04, "HSE06": 0.01, "PBEsol": -0.03}, {"member": "Zn_B(-1)", "note": "The As is on or near a site of its own, 2.3 Å from the nearest part of the defect, and has 3 B at 2.05 Å and 1 Zn at 2.27 Å.", "r²SCAN": -1.11, "HSE06": -1.13, "PBEsol": -1.04}], "agreement": {"margin": 0.1, "all methods": {"on_each_member's_sign": {"agree": 11, "disagree": 0, "too_close_to_tell": 1}, "on_each_pair's_order": {"agree": 60, "disagree": 0, "too_close_to_tell": 6}}, "HSE06 against r²SCAN": {"on_each_member's_sign": {"agree": 11, "disagree": 0, "too_close_to_tell": 1}, "on_each_pair's_order": {"agree": 61, "disagree": 0, "too_close_to_tell": 5}, "mean_difference": -0.00167, "mean_absolute_difference_as_percent_of_the_mean_size": 3.7, "mean_absolute_difference_in_changes_between_members_as_percent_of_their_mean_size": 4.2}, "PBEsol against r²SCAN": {"on_each_member's_sign": {"agree": 11, "disagree": 0, "too_close_to_tell": 1}, "on_each_pair's_order": {"agree": 60, "disagree": 0, "too_close_to_tell": 6}, "mean_difference": 0.0308, "mean_absolute_difference_as_percent_of_the_mean_size": 6.3, "mean_absolute_difference_in_changes_between_members_as_percent_of_their_mean_size": 6.2}}}, {"quantity": "the B 1s shift of the defect's own B, or else of the one whose bonds it changes most, or if our count of bonds finds none, of the one within 5.5 Å that has the largest initial-state shift, against its own site in the perfect crystal (or, if it's on none, the mean of the sites), in eV", "methods_and_checks": ["Each is a ΔSCF shift in VASP, with a whole core hole, on r²SCAN's structure in a cell of 216 sites, and is positive for a higher binding energy. A small v is a vacancy. This method missed its lab check: r²SCAN's shifts of hosts' atoms were a mean 56% off those measured for the same bonds at surfaces, at interfaces and in films, mostly too large at charged defects and too small at neutral ones, and its shifts of guests were 89% off. That of Si–H in silicon had the wrong sign, and no metal's line was checked. In our test on one pair of gas molecules, the frozen core of this PAW file for B made the B 1s shift 7% larger than all-electron ΔSCF's in PySCF. With one k-point, atoms that should be alike beside a deep defect in silicon can differ in their places and shifts, and the most shifted of them is the one given. This host has shown the same error."], "members": [{"member": "Be_B(-1)", "note": "The B is on or near a site of its own, 3.4 Å from the nearest part of the defect, and has 4 As at 2.06 to 2.08 Å. It was chosen for its initial-state shift.", "r²SCAN": -0.44, "HSE06": -0.45, "PBEsol": -0.43}, {"member": "Bi_B(+2)", "note": "The B is on or near a site of its own, 3.5 Å from the nearest part of the defect, and has 4 As at 2.05 to 2.08 Å. It was chosen for its initial-state shift.", "r²SCAN": 0.86, "HSE06": 0.88, "PBEsol": 0.84}, {"member": "Bi_B(0)", "note": "The B is on or near a site of its own, 3.6 Å from the nearest part of the defect, and has 4 As at 2.04 to 2.08 Å. It was chosen for its initial-state shift.", "r²SCAN": 0.14, "HSE06": 0.15, "PBEsol": 0.13}, {"member": "Cu_B(-2)", "note": "The B is on or near a site of its own, 3.4 Å from the nearest part of the defect, and has 4 As at 2.05 to 2.08 Å. It was chosen for its initial-state shift.", "r²SCAN": -0.89, "HSE06": -0.9, "PBEsol": -0.86}, {"member": "Ge_B(+1)", "note": "The B is on or near a site of its own, 3.4 Å from the nearest part of the defect, and has 4 As at 2.05 to 2.08 Å. It was chosen for its initial-state shift.", "r²SCAN": 0.45, "HSE06": 0.45, "PBEsol": 0.43}, {"member": "Sb_B(+2)", "note": "The B is on or near a site of its own, 3.5 Å from the nearest part of the defect, and has 4 As at 2.05 to 2.08 Å. It was chosen for its initial-state shift.", "r²SCAN": 0.87, "HSE06": 0.89, "PBEsol": 0.84}, {"member": "Sc_B(0)", "note": "The B is on or near a site of its own, 2.7 Å from the nearest part of the defect, and has 4 As at 2.04 to 2.11 Å and 1 Sc at 2.67 Å.", "r²SCAN": 0.22, "HSE06": 0.24, "PBEsol": 0.21}, {"member": "Si_B(+1)", "note": "The B is on or near a site of its own, 3.4 Å from the nearest part of the defect, and has 4 As at 2.06 to 2.07 Å. It was chosen for its initial-state shift.", "r²SCAN": 0.46, "HSE06": 0.47, "PBEsol": 0.44}, {"member": "Sn_B(+1)", "note": "The B is on or near a site of its own, 3.5 Å from the nearest part of the defect, and has 4 As at 2.05 to 2.08 Å. It was chosen for its initial-state shift.", "r²SCAN": 0.46, "HSE06": 0.47, "PBEsol": 0.44}, {"member": "Ti_B(+1)", "note": "The B is on or near a site of its own, 2.7 Å from the nearest part of the defect, and has 4 As at 2.07 to 2.11 Å and 1 Ti at 2.70 Å.", "r²SCAN": 0.59, "HSE06": 0.61, "PBEsol": 0.57}, {"member": "Zn_B(-1)", "note": "The B is on or near a site of its own, 3.4 Å from the nearest part of the defect, and has 4 As at 2.05 to 2.08 Å. It was chosen for its initial-state shift.", "r²SCAN": -0.43, "HSE06": -0.43, "PBEsol": -0.42}], "agreement": {"margin": 0.1, "all methods": {"on_each_member's_sign": {"agree": 11, "disagree": 0}, "on_each_pair's_order": {"agree": 49, "disagree": 0, "too_close_to_tell": 6}}, "HSE06 against r²SCAN": {"on_each_member's_sign": {"agree": 11, "disagree": 0}, "on_each_pair's_order": {"agree": 49, "disagree": 0, "too_close_to_tell": 6}, "mean_difference": 0.00818, "mean_absolute_difference_as_percent_of_the_mean_size": 2.2, "mean_absolute_difference_in_changes_between_members_as_percent_of_their_mean_size": 2.1}, "PBEsol against r²SCAN": {"on_each_member's_sign": {"agree": 11, "disagree": 0}, "on_each_pair's_order": {"agree": 49, "disagree": 0, "too_close_to_tell": 6}, "mean_difference": -0.00909, "mean_absolute_difference_as_percent_of_the_mean_size": 3.4, "mean_absolute_difference_in_changes_between_members_as_percent_of_their_mean_size": 3.0}}}]}